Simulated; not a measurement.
{"property": "binding of a point defect to a dislocation", "host": "Pt", "host_structure": "fcc", "dislocation": "1/2⟨110⟩ 60° dislocation", "burgers_vector": "1/2⟨110⟩, 2.77 Å long", "line": "⟨110⟩", "glide_plane": "{111}", "defect": "interstitial N", "series": ["Interstitials at the 1/2⟨110⟩ 60° dislocation in Pt, by defect", "Interstitial N at the dislocations of Pt, by dislocation", "Interstitial N at the 1/2⟨110⟩ 60° dislocation in fcc elements, by host"], "definition": "The defect's energy in the perfect crystal less that at its best place found at the core, each over the same cell without it, so that a positive value means attraction. The defect is defined by the atoms added and removed, and may take any shape.", "cell": "A periodic cell of 630 atoms, 8.3 Å long along the line, has two straight dislocations of opposite sign. Each lies 22 Å from the nearest other, and the cell was strained to cancel its mean normal stresses across the line, which leaves shear stresses of up to 0.9 GPa. Like dislocations repeat every 42 Å on a glide plane, which makes a split or spread core narrower than a lone one. One dislocation takes the defect.", "method": "Plane-wave PAW DFT in our DFT code, at 0 K, with no vibrations or spin–orbit coupling. Every run has a cutoff of 330 eV (the middle of its fade, and below the program's default for many elements), with our DFT code's larger frozen core for Pt, and Gaussian smearing of 0.25 eV. PBEsol relaxed the structures, at its own lattice. The values in r²SCAN and RPBE are single points on those, scaled to each one's own volume. Each supercell's energy follows our DFT code's search for lower electronic states, magnetic ones included. The reference is a perfect supercell of 243 atoms with the same length along the line. Forces are under 0.02 eV/Å, with the atoms over 11 Å across the line from the defect held, on a 1×1×2 k-mesh that is shifted by a quarter step. Half-shifted meshes of 2×2×8 and 3×3×8 in the two cells, run from the same moments with no new search, change PBEsol's binding by -0.05 eV, which is added to each method's value. They also decide between places within 0.08 eV.", "search": "At the core the learned potential PET-MAD made 72 relaxations, from unlike hollows and other places and from random leaps. DFT relaxed 4 structures: the lowest of those. The perfect crystal was searched likewise, with 1 in DFT.", "known_errors": "This kind of calculation narrowly missed its check against measurements. r²SCAN gave 9 of 13 bindings within a factor of 1.5 (median error 18%), while H in Al, N in Fe, O in Ta and Ag in Al were 36 to 70% too weak. Differences between like cases had 13 of 16 signs right, but a median error of 53%, where 50% was allowed. That covers only the hosts Al, Fe, Ni, Cu, Ag, Ta and W. In a test with embedded-atom potentials, this cell bound a vacancy 15% more strongly in Al and 26% more strongly in Cu than a cell over twice as wide. In 5 DFT repeats, a line at least half as long again changed the binding by 0.015 eV (3%) on average. In 11 random cases, a search twice as wide and from another seed changed none by over 0.03 eV (3%). On nine bindings in Al, Cu, Mo and W, eight of them in smaller cells, r²SCAN in VASP differed by 0.012 eV (2%) on average, and by at most 0.035 eV (9%). On 27 in Al, Nb and Ta it differed by 0.029 eV (4%) on average, and most for Fe, whose moments differed too: by 0.12 eV (14%) in Ta, and by 0.23 eV in Nb, where our DFT code found no binding. In 58 tests of r²SCAN, PBEsol and RPBE on small cells, these settings gave forces within 0.5% of those at 600 eV with the default cores.", "binding_energy_eV": {"PBEsol": 0.86, "r²SCAN": 0.78, "RPBE": 0.72}, "agreement": "All find attraction. They span 0.14 eV, or 18% of their mean size.", "by_place": {"about": "PBEsol's binding at each unlike place that it relaxed, on the relaxations' mesh, plus the finer meshes' change of the best place's binding. So the other rows can be 0.1 eV off.", "columns": ["x from the core's middle (Å)", "y", "the clean site's volume (% over the crystal's)", "nearest atoms", "binding (eV)"], "rows": [[-2.7, 2.3, 4.6, "4 Pt at 1.94–1.96 Å", 0.86], [2.4, 2.3, 4.7, "4 Pt at 1.93–1.99 Å", 0.77], [2.0, 1.4, 3.1, "4 Pt at 1.94–2.01 Å", 0.66], [-6.0, 1.5, 1.4, "4 Pt at 1.92–1.96 Å", 0.57]]}, "structures_in_PBEsol": {"about": "Of the main states. Atoms are given in Å from the guest, with z along the line, and at the core y normal to {111}. The crystal's nearest neighbours are 2.77 Å apart. An interstitial's clean site is the six nearest atoms of the clean cell. A Löwdin charge depends on its basis, and suits only a comparison of the two places.", "clean_core": {"atoms_unlike_the_crystal's_by_common_neighbour_analysis_in_2.77_ang_of_line": {"hcp": 4, "other": 3}}, "at_the_core": {"ang_from_the_core's_middle": 3.5, "side": "away from the extra half-plane (stretched)", "clean_site's_Voronoi_volume_percent_over_the_crystal's": 4.6, "nearest_atoms": "4 Pt at 1.94–1.96 Å", "host_atoms_that_moved_over_0.3_bonds": 0, "Lowdin_charge_e": -0.6, "moment_added_to_the_cell_muB": 0.0, "atoms": ["N 0.00 0.00 0.00", "Pt 0.11 1.93 0.08", "Pt -1.91 -0.41 -0.01", "Pt 1.27 -0.35 1.45", "Pt 1.23 -0.42 -1.47", "Pt 0.68 -2.78 -0.15", "Pt 0.06 1.78 -2.70", "Pt -1.80 -0.35 2.77", "Pt -1.80 -0.35 -2.80", "Pt 0.06 1.81 2.83", "Pt -2.45 1.89 -1.35", "Pt -1.60 -2.69 1.31", "Pt -2.44 1.90 1.43", "Pt -1.60 -2.68 -1.47", "Pt 2.72 1.85 -1.21", "Pt 2.76 1.88 1.56", "Pt 3.79 -0.30 0.10", "Pt 0.66 -2.70 2.62", "Pt 0.66 -2.73 -2.91", "Pt 2.93 -2.66 1.17"]}, "in_the_perfect_crystal": {"nearest_atoms": "4 Pt at 1.91 Å", "host_atoms_that_moved_over_0.3_bonds": 0, "Lowdin_charge_e": -0.6, "moment_added_to_the_cell_muB": 0.0, "atoms": ["N 0.00 0.00 0.00", "Pt 0.93 -0.66 1.53", "Pt 0.93 -0.66 -1.53", "Pt 0.01 1.91 -0.01", "Pt -1.80 -0.65 -0.01", "Pt -2.39 1.69 1.38", "Pt -1.59 -0.58 2.77", "Pt 0.02 1.69 2.77", "Pt -2.40 1.69 -1.40", "Pt 0.02 1.69 -2.78", "Pt -1.59 -0.58 -2.78", "Pt -0.79 -2.85 1.38", "Pt 2.43 1.69 1.39", "Pt 2.43 1.69 -1.39", "Pt -0.79 -2.85 -1.39", "Pt 3.25 -0.58 0.00", "Pt 1.63 -2.87 0.00"]}}, "run_times": ["PBEsol relaxation of the host alone in the dipole's cell, with a search for lower electronic states, in our DFT code (630 atoms): 167 s on one H200.", "a search of a defect's sites and shapes, with the learned potential PET-MAD, 2 runs (243 to 630 atoms): 323 to 434 s each on 16 vCPUs (AMD EPYC).", "PBEsol relaxation of the defect in the dipole's cell, with a search for lower electronic states, in our DFT code, 4 runs (631 atoms): 162 to 166 s each on one H100.", "PBEsol single point of the host alone in the dipole's cell, on a finer mesh, in our DFT code (630 atoms): 90 s on one H200.", "PBEsol single point of the defect in the dipole's cell, on a finer mesh, in our DFT code (631 atoms): 166 s on one H100.", "r²SCAN single point of the defect in the dipole's cell, with a search for lower electronic states, in our DFT code (631 atoms): 268 s on one H100.", "r²SCAN single point of the host alone in the dipole's cell, with a search for lower electronic states, in our DFT code (630 atoms): 267 s on one H100.", "RPBE single point of the defect in the dipole's cell, with a search for lower electronic states, in our DFT code (631 atoms): 144 s on one H100.", "RPBE single point of the host alone in the dipole's cell, with a search for lower electronic states, in our DFT code (630 atoms): 136 s on one H100.", "PBEsol relaxation of the host alone in the perfect supercell, with a search for lower electronic states, in our DFT code (243 atoms): 576 s on 16 vCPUs (AMD EPYC).", "PBEsol relaxation of the defect in the perfect supercell, with a search for lower electronic states, in our DFT code (244 atoms): 27 s on one H100.", "PBEsol single point of the host alone in the perfect supercell, on a finer mesh, in our DFT code (243 atoms): 25 s on one H200.", "PBEsol single point of the defect in the perfect supercell, on a finer mesh, in our DFT code (244 atoms): 26 s on one H100.", "r²SCAN single point of the defect in the perfect supercell, with a search for lower electronic states, in our DFT code (244 atoms): 41 s on one H100.", "r²SCAN single point of the host alone in the perfect supercell, with a search for lower electronic states, in our DFT code (243 atoms): 1,167 s on 16 vCPUs (AMD EPYC).", "RPBE single point of the defect in the perfect supercell, with a search for lower electronic states, in our DFT code (244 atoms): 23 s on one H100.", "RPBE single point of the host alone in the perfect supercell, with a search for lower electronic states, in our DFT code (243 atoms): 668 s on 16 vCPUs (AMD EPYC)."]}